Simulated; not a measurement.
{"formula": "NiSnPoO", "space_group": "P4/nmm", "property": "magnetic ground state among collinear orders", "method": {"name": "r²SCAN+rVV10", "program": "dft", "known_error": "On metals of V to Ni other than oxides and halides in our tests, it told rightly whether a magnet has a net moment or is an antiferromagnet in 82 of 96, made strong magnets' net moments 14% too large on average, and gave moments to 13 of 22 that have no magnetic order."}, "notes": ["The values leave out spin–orbit coupling.", "Nearly all the compounds of Po from which the hull is built are copies of like elements' compounds, so a missing competing phase is likelier than usual."], "values": {"magnetic_order": "none", "kind_of_order_is_decided_in_this_method": true, "net_moment_μB_per_formula_unit": 0.0}, "structure": {"origin_choice": 2, "cell": {"a": 3.6, "c": 14.406}, "sites": [["Ni", "2c", 0.25, 0.25, 0.4521], ["Sn", "2c", 0.25, 0.25, 0.9152], ["Po", "2c", 0.25, 0.25, 0.628], ["O", "2a", 0.75, 0.25, 0]], "relaxed_in": "r²SCAN+rVV10", "starting_structure": "a guess, made by putting other elements into another crystal's structure, with its cell estimated from like compounds, by learned potentials and a fit to DFT's volumes"}, "ground_state": {"method": "r²SCAN+rVV10", "program": "dft", "energy_above_hull_meV_per_atom": 275}, "notes_on_the_results": {"notes": ["No lower state came from starting with parallel or opposed spins.", "Spin–orbit coupling takes the ground state's density of states at the Fermi level from 0.32 to 0.42 per eV per atom."]}}